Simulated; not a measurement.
{"material": "P-4m2 InGaP₂(001) [zincblende (100)] on I4/mmm Ba₄As₂O(001)", "family": "junctions of semiconductors and insulators", "design": {"substrate": "Ba4As2O", "film": "InGaP2", "fit": 1}, "method": "One abrupt interface between two stoichiometric slabs in vacuum, at 0 K, with the film strained to the substrate. Indices are on the axes of each space group's standard setting. Each crystal was relaxed beforehand in r²SCAN+rVV10 in VASP. The learned potential PET-MAD ranked its faces and endings, and with D3 chose the arrangement, and but for magnetic metals and some other magnets set the film's thinning and inner displacements and each slab's far face, which DFT holds as they are. r²SCAN+rVV10 in our DFT code (PAW, 480 eV, dipole correction) relaxed up to 6 Å on each side of the interface, and the same atoms of each slab alone, for up to three pairs of endings. The values are those of the pair with the highest work of separation less the cost of its two cuts, which is the potential's less what the bare slabs gain in DFT. A further search with PET-MAD and D3 then tried InGaP₂(001) with endings that keep alternate atoms of a plane, as on a chessboard. Its best pair of endings was relaxed in the same way, with its next if that was within 0.5 J/m², unless the potential put them over 1.5 J/m² behind the first search's best. They're ranked against single points of the first search's leading pair on that build, whose relaxed bare substrate they use where they share it. In that ranking the cuts' costs are from the bare slabs' DFT energies. Any lead of under 0.4 J/m² then counts as a tie, as does one against a further pair that rests on the cost of a slab whose two faces are unlike. Band edges are those of the unstrained bulk crystals in HSE06, plus any spin–orbit shift, lined up by the atoms' potentials in each slab's middle, and followed to the interface along any field there. The spin–orbit shifts of Ba₄As₂O and InGaP₂ are from r²SCAN in VASP.", "check_against_measurements": {"summary": "The valence offsets were compared with published measurements on 103 pairs, whatever face was measured, and the conduction offsets on 40, many of them derived from measured gaps. They were 0.91 and 0.93 eV off (root mean square). Half of the valence offsets were within 0.38 eV, but 19 missed by over 1 eV, and the worst by 3.9 eV. Sorted afterwards, those with a face that is said to be made neutral by a partly filled plane, or with a warning of a field, did no better than predicting no change, and those with a gap of over 6 eV were about 1.2 eV off. The work and the dipole are unchecked. About a fifth of the library was added after this comparison: most of its magnets, ordered alloys and semimetals, every crystal of over 24 atoms, and those with Pr, Nd or a noble gas.", "properties": {"valence offset": {"bar": "missed, with a mean error in a change of 0.92 eV, against a bar of 0.35 and 1.76 for predicting no change", "least_change_taken_as_resolved": "0.95 eV"}, "conduction offset": {"bar": "missed, with a mean error in a change of 0.70 eV, against a bar of 0.35 and 1.42 for predicting no change", "least_change_taken_as_resolved": "0.95 eV"}}}, "known_limit": "Our DFT code often warns that a k-mesh, which is shifted off Γ, lacks the crystal's symmetry. For 107 bulk crystals with that warning, the HSE06 gaps were within 0.1 eV of VASP's. Its effect on the slabs is untested.", "warnings": ["Under this face, InGaP₂'s ordered cell has planes with unlike shares of In and Ga, where a random alloy's are alike. So its bare levels and the values belong to this ordering and ending, and needn't be the alloy's.", "InGaP₂ is a small ordered cell, which stands for a crystal whose mixed atoms are usually disordered. Its gap and band edges may differ from a random one's by a few tenths of an eV.", "Nothing tests how far the two crystals would react in time, or whether this interface could be grown. Other faces, endings or oxygen contents can give very different values."], "caution": "Some of these results are doubtful; see the notes after them.", "substrate": {"formula": "Ba4As2O", "space_group": "I4/mmm", "lattice_lengths_A": [5.136, 5.136, 17.242], "face": "(001)", "cells_in_the_ending": 1, "outer_planes_before_relaxing": "Ba, As at 0.7 Å", "on_the_relaxed_bare_face": "each element's outermost atom lies at a depth of 0.0 Å for Ba, 0.7 Å for As and 2.5 Å for O", "hse06_gap_eV": 1.13, "r2scan_rvv10_gap_without_spin_orbit_coupling_eV": 0.94, "spin_orbit_coupling_included": true, "bare_ionisation_energy_eV": 3.28, "bare_electron_affinity_eV": 2.15}, "film": {"formula": "InGaP2", "space_group": "P-4m2", "lattice_lengths_A": [3.985, 3.985, 5.709], "face": "(001)", "cells_in_the_ending": 2, "outer_planes_before_relaxing": "In, P₂ at 1.5 Å, Ga₂ at 2.9 Å", "on_the_relaxed_bare_face": "each element's outermost atom lies at a depth of 0.0 Å for In, 0.3 Å for P and 1.7 Å for Ga", "note": "The lattice lengths are the unstrained crystal's, and the bare levels the strained film's.", "hse06_gap_eV": 1.78, "r2scan_rvv10_gap_without_spin_orbit_coupling_eV": 1.39, "spin_orbit_coupling_included": true, "bare_ionisation_energy_eV": 4.99, "bare_electron_affinity_eV": 3.21}, "fit": "8 cells of InGaP₂(001) on 5 of Ba₄As₂O(001), with [110] along [2-10], in 131.9 Å² and 233 atoms; the film is strained by +1.9% and +1.9% in the plane and −2.0% along its normal", "values": {"valence_offset_eV": -0.51, "conduction_offset_eV": 0.14, "work_of_separation_J_per_m2": null, "shortest_distance_across_A": 2.59, "interface_dipole_eV": null, "alignment": "between types I and II, as the two conduction edges are nearly level"}, "standard_errors": {"work_of_separation_J_per_m2": null, "valence_offset_eV": 0.25, "conduction_offset_eV": 0.25, "interface_dipole_eV": null, "shortest_distance_across_A": 0.14}, "definitions": {"valence_offset_eV": "The film's valence edge less the substrate's.", "conduction_offset_eV": "The film's conduction edge less the substrate's.", "work_of_separation_J_per_m2": "The energy to part the interface into two relaxed slabs, with the film still strained.", "shortest_distance_across_A": "The shortest distance between an atom of the substrate and one of the film.", "interface_dipole_eV": "How far joining raises the film's levels against the substrate's, from where a common vacuum level puts them.", "standard_errors": "Rough allowances for tied endings, a field in a slab, charge in r²SCAN's bands or a semimetal's gap on the k-mesh. They aren't statistical, and leave out the method's own error."}, "search": ["Ba₄As₂O ends, before relaxing and in one cell of its face, in Ba, As at 0.7 Å", "InGaP₂(001) is made neutral by a partly filled outer plane, and ends, before relaxing and in 2 cells of its face, in In, P₂ at 1.5 Å, Ga₂ at 2.9 Å", "InGaP₂'s indices are on its ordered cell's axes, and its (001) is the (100) face of its parent zincblende"], "other_endings": null, "bonding": "shortest distance across 2.59 Å (In–As, the film's atom first); contacts within 1.17 times their covalent radii and 0.7 Å of both atoms' shortest: In–As 3.0 per nm² at 2.59–2.66 Å, P–Ba 8.3 per nm² at 3.01–3.48 Å, Ga–Ba 3.0 per nm² at 3.67–3.89 Å", "structure": {"cell_A": [[5.136, 10.272, 0.0], [-10.272, 5.136, 0.0], [0.0, 0.0, 60.48]], "symbols": "Ba As Ba Ba O As Ba Ba As Ba Ba O As Ba Ba As Ba Ba O As Ba Ba As Ba Ba O As Ba Ba As Ba Ba O As Ba Ba As Ba Ba O As Ba Ba As Ba Ba O As Ba Ba As Ba Ba O As Ba Ba As Ba Ba O As Ba Ba As Ba Ba O As Ba Ba As Ba Ba O As Ba Ba As Ba Ba O As Ba Ba As Ba Ba O As Ba Ba As Ba Ba O As Ba Ba As Ba Ba O As Ba In P P Ga Ga P P In In P P Ga Ga P P In In P P Ga Ga P P In In P P Ga Ga P P In In P P Ga Ga P P In In P P Ga Ga P P In In P P Ga Ga P P In In P P Ga Ga P P In In P P Ga Ga P P In In P P Ga Ga P P In In P P Ga Ga P P In In P P Ga Ga P P In In P P Ga Ga P P In In P P Ga Ga P P In In P P Ga Ga P P In In P P Ga Ga P P In", "substrate_atoms": 105, "positions_from_the_learned_potential_A": [[-5.13, 5.15, 7.18], [-2.57, 7.7, 7.91], [-2.57, 5.14, 10.15], [-5.14, 7.71, 10.16], [-5.13, 5.14, 9.74], [-2.57, 7.7, 12.65], [-5.14, 5.14, 13.33], [-2.57, 7.7, 15.91], [-5.14, 5.14, 16.59], [-5.14, 7.7, 18.93], [-2.57, 5.14, 18.93], [-2.57, 7.7, 18.93], [-5.14, 5.14, 21.27], [-2.57, 7.7, 21.95], [-5.14, 5.14, 24.53], [-2.57, 7.7, 25.21], [-2.64, 5.09, 27.42], [-5.22, 7.69, 27.58], [-5.2, 5.13, 27.1], [-2.78, 7.55, 29.9], [-6.22, 5.16, 31.6], [-5.13, 10.29, 7.18], [-2.57, 12.84, 7.91], [-2.57, 10.27, 10.15], [-5.14, 12.85, 10.16], [-5.13, 10.28, 9.74], [-2.57, 12.84, 12.65], [-5.14, 10.27, 13.33], [-2.57, 12.84, 15.91], [-5.14, 10.27, 16.59], [-5.14, 12.84, 18.93], [-2.57, 10.27, 18.93], [-2.57, 12.84, 18.93], [-5.14, 10.27, 21.27], [-2.57, 12.84, 21.95], [-5.14, 10.27, 24.53], [-2.57, 12.84, 25.21], [-2.56, 10.2, 27.55], [-5.06, 12.84, 27.61], [-5.16, 10.27, 27.29], [-2.49, 12.57, 29.98], [-5.21, 10.21, 30.87], [0.0, 0.01, 7.18], [-7.71, 7.7, 7.91], [-7.71, 5.14, 10.15], [-0.0, 2.57, 10.16], [-10.27, 5.14, 9.74], [-7.7, 7.7, 12.65], [0.0, 0.0, 13.33], [-7.7, 7.7, 15.91], [0.0, 0.0, 16.59], [0.0, 2.57, 18.93], [-7.7, 5.14, 18.93], [-7.7, 7.7, 18.93], [0.0, 0.0, 21.27], [-7.7, 7.7, 21.95], [0.0, 0.0, 24.53], [-7.7, 7.7, 25.21], [-7.69, 5.09, 27.55], [0.04, 2.61, 27.44], [-10.17, 5.13, 27.16], [-7.82, 7.97, 29.96], [-0.07, 0.58, 30.96], [0.0, 5.15, 7.18], [2.56, 7.7, 7.91], [2.57, 5.14, 10.15], [-0.0, 7.71, 10.16], [0.0, 5.14, 9.74], [2.57, 7.7, 12.65], [0.0, 5.14, 13.33], [2.57, 7.7, 15.91], [0.0, 5.14, 16.59], [0.0, 7.7, 18.93], [2.57, 5.14, 18.93], [2.57, 7.7, 18.93], [0.0, 5.14, 21.27], [2.57, 7.7, 21.95], [0.0, 5.14, 24.53], [2.57, 7.7, 25.21], [2.53, 5.25, 27.56], [-0.03, 7.71, 27.71], [-0.03, 5.21, 27.18], [2.74, 7.93, 29.89], [-1.11, 4.89, 30.91], [0.0, 10.29, 7.18], [-2.57, 2.57, 7.91], [2.57, 10.27, 10.15], [-5.14, 2.57, 10.16], [0.0, 10.28, 9.74], [-2.57, 2.57, 12.65], [0.0, 10.27, 13.33], [-2.57, 2.57, 15.91], [0.0, 10.27, 16.59], [-5.14, 2.57, 18.93], [2.57, 10.27, 18.93], [-2.57, 2.57, 18.93], [0.0, 10.27, 21.27], [-2.57, 2.57, 21.95], [0.0, 10.27, 24.53], [-2.57, 2.57, 25.21], [2.63, 10.26, 27.35], [0.02, 12.81, 27.62], [0.01, 10.24, 27.22], [-2.42, 2.4, 29.56], [0.82, 10.49, 30.9], [-0.19, 7.54, 53.3], [-5.01, 14.51, 53.0], [2.05, 8.3, 53.0], [-0.2, 1.13, 51.63], [1.09, 10.12, 51.63], [-5.97, 12.03, 50.32], [3.01, 10.77, 50.32], [-0.2, 7.55, 48.81], [3.65, 8.83, 48.81], [-4.69, 14.61, 47.29], [1.73, 8.19, 47.29], [-0.2, 1.13, 46.01], [1.08, 10.12, 46.01], [-5.98, 12.04, 44.73], [3.01, 10.76, 44.73], [-0.2, 7.55, 43.21], [3.65, 8.83, 43.21], [-4.69, 14.61, 41.69], [1.73, 8.19, 41.69], [-0.2, 1.13, 40.41], [1.08, 10.12, 40.41], [-5.98, 12.04, 39.13], [3.01, 10.76, 39.13], [-0.2, 7.55, 37.61], [3.65, 8.83, 37.61], [-4.75, 14.66, 36.15], [1.71, 8.18, 36.06], [-0.29, 1.08, 34.77], [0.97, 10.08, 34.71], [-5.78, 11.7, 33.61], [2.9, 10.68, 33.33], [3.19, 8.27, 32.44], [-2.76, 2.4, 53.3], [-7.57, 9.37, 53.0], [-0.52, 3.16, 53.0], [2.37, 6.26, 51.63], [-1.48, 4.98, 51.63], [-8.54, 6.9, 50.32], [0.44, 5.63, 50.32], [-2.77, 2.41, 48.81], [1.08, 3.7, 48.81], [-7.26, 9.47, 47.29], [-0.84, 3.05, 47.29], [2.37, 6.26, 46.01], [-1.48, 4.98, 46.01], [-8.55, 6.91, 44.73], [0.44, 5.62, 44.73], [-2.77, 2.41, 43.21], [1.08, 3.7, 43.21], [-7.26, 9.47, 41.69], [-0.84, 3.05, 41.69], [2.37, 6.26, 40.41], [-1.48, 4.98, 40.41], [-8.55, 6.91, 39.13], [0.44, 5.62, 39.13], [-2.77, 2.41, 37.61], [1.08, 3.7, 37.61], [-7.26, 9.4, 36.14], [-0.86, 3.06, 36.03], [2.44, 6.2, 34.87], [-1.39, 5.0, 34.69], [-8.5, 6.55, 33.55], [0.64, 5.72, 33.36], [1.79, 3.62, 32.43], [-5.33, 10.11, 53.3], [0.13, 11.94, 53.0], [-3.09, 10.87, 53.0], [-5.33, 3.7, 51.63], [-4.05, 12.69, 51.63], [-0.83, 9.46, 50.32], [-2.13, 13.34, 50.32], [-5.34, 10.12, 48.81], [-1.48, 11.4, 48.81], [0.44, 12.04, 47.29], [-3.41, 10.76, 47.29], [-5.34, 3.7, 46.01], [-4.05, 12.68, 46.01], [-0.84, 9.47, 44.73], [-2.13, 13.33, 44.73], [-5.34, 10.12, 43.21], [-1.48, 11.4, 43.21], [0.44, 12.04, 41.69], [-3.41, 10.76, 41.69], [-5.34, 3.7, 40.41], [-4.05, 12.68, 40.41], [-0.84, 9.47, 39.13], [-2.13, 13.33, 39.13], [-5.34, 10.12, 37.61], [-1.48, 11.4, 37.61], [0.47, 12.02, 36.05], [-3.41, 10.79, 36.15], [-5.22, 3.72, 34.82], [-4.1, 12.74, 34.95], [-1.03, 9.45, 33.31], [-2.23, 13.69, 33.78], [-2.03, 11.66, 32.44], [-7.89, 4.97, 53.3], [-2.44, 6.8, 53.0], [-5.66, 5.73, 53.0], [-2.76, 8.83, 51.63], [-6.62, 7.55, 51.63], [-3.4, 4.33, 50.32], [-4.69, 8.2, 50.32], [-7.9, 4.98, 48.81], [-4.05, 6.26, 48.81], [-2.13, 6.91, 47.29], [-5.98, 5.62, 47.29], [-2.77, 8.83, 46.01], [-6.62, 7.55, 46.01], [-3.41, 4.34, 44.73], [-4.69, 8.19, 44.73], [-7.9, 4.98, 43.21], [-4.05, 6.26, 43.21], [-2.13, 6.91, 41.69], [-5.98, 5.62, 41.69], [-2.77, 8.83, 40.41], [-6.62, 7.55, 40.41], [-3.41, 4.34, 39.13], [-4.69, 8.19, 39.13], [-7.9, 4.98, 37.61], [-4.05, 6.26, 37.61], [-2.11, 6.92, 36.04], [-5.93, 5.59, 36.13], [-2.84, 8.91, 34.84], [-6.63, 7.46, 34.87], [-3.29, 4.46, 33.24], [-4.91, 8.5, 33.54], [-3.34, 6.98, 32.4]], "relaxed_positions_A": [[-5.13, 5.15, 7.18], [-2.57, 7.7, 7.91], [-2.57, 5.14, 10.15], [-5.14, 7.71, 10.16], [-5.13, 5.14, 9.74], [-2.57, 7.7, 12.65], [-5.14, 5.14, 13.33], [-2.57, 7.7, 15.91], [-5.14, 5.14, 16.59], [-5.14, 7.7, 18.93], [-2.57, 5.14, 18.93], [-2.57, 7.7, 18.93], [-5.14, 5.14, 21.27], [-2.57, 7.7, 21.95], [-5.14, 5.14, 24.53], [-2.57, 7.7, 25.21], [-2.64, 5.08, 27.41], [-5.21, 7.68, 27.55], [-5.19, 5.13, 27.1], [-2.78, 7.55, 29.91], [-6.26, 5.19, 31.62], [-5.13, 10.29, 7.18], [-2.57, 12.84, 7.91], [-2.57, 10.27, 10.15], [-5.14, 12.85, 10.16], [-5.13, 10.28, 9.74], [-2.57, 12.84, 12.65], [-5.14, 10.27, 13.33], [-2.57, 12.84, 15.91], [-5.14, 10.27, 16.59], [-5.14, 12.84, 18.93], [-2.57, 10.27, 18.93], [-2.57, 12.84, 18.93], [-5.14, 10.27, 21.27], [-2.57, 12.84, 21.95], [-5.14, 10.27, 24.53], [-2.57, 12.84, 25.21], [-2.56, 10.21, 27.52], [-5.07, 12.84, 27.59], [-5.16, 10.27, 27.33], [-2.5, 12.58, 29.98], [-5.21, 10.21, 30.85], [0.0, 0.01, 7.18], [-7.71, 7.7, 7.91], [-7.71, 5.14, 10.15], [-0.0, 2.57, 10.16], [-10.27, 5.14, 9.74], [-7.7, 7.7, 12.65], [0.0, 0.0, 13.33], [-7.7, 7.7, 15.91], [0.0, 0.0, 16.59], [0.0, 2.57, 18.93], [-7.7, 5.14, 18.93], [-7.7, 7.7, 18.93], [0.0, 0.0, 21.27], [-7.7, 7.7, 21.95], [0.0, 0.0, 24.53], [-7.7, 7.7, 25.21], [-7.68, 5.09, 27.52], [0.03, 2.61, 27.41], [-10.18, 5.13, 27.19], [-7.82, 7.98, 29.97], [-0.09, 0.57, 30.93], [0.0, 5.15, 7.18], [2.56, 7.7, 7.91], [2.57, 5.14, 10.15], [-0.0, 7.71, 10.16], [0.0, 5.14, 9.74], [2.57, 7.7, 12.65], [0.0, 5.14, 13.33], [2.57, 7.7, 15.91], [0.0, 5.14, 16.59], [0.0, 7.7, 18.93], [2.57, 5.14, 18.93], [2.57, 7.7, 18.93], [0.0, 5.14, 21.27], [2.57, 7.7, 21.95], [0.0, 5.14, 24.53], [2.57, 7.7, 25.21], [2.53, 5.23, 27.53], [-0.03, 7.71, 27.67], [-0.04, 5.2, 27.19], [2.74, 7.93, 29.89], [-1.11, 4.88, 30.91], [0.0, 10.29, 7.18], [-2.57, 2.57, 7.91], [2.57, 10.27, 10.15], [-5.14, 2.57, 10.16], [0.0, 10.28, 9.74], [-2.57, 2.57, 12.65], [0.0, 10.27, 13.33], [-2.57, 2.57, 15.91], [0.0, 10.27, 16.59], [-5.14, 2.57, 18.93], [2.57, 10.27, 18.93], [-2.57, 2.57, 18.93], [0.0, 10.27, 21.27], [-2.57, 2.57, 21.95], [0.0, 10.27, 24.53], [-2.57, 2.57, 25.21], [2.63, 10.27, 27.31], [0.04, 12.82, 27.61], [0.01, 10.25, 27.25], [-2.42, 2.39, 29.56], [0.82, 10.47, 30.88], [-0.19, 7.55, 53.31], [-5.01, 14.52, 53.01], [2.05, 8.31, 53.01], [-0.2, 1.14, 51.64], [1.09, 10.13, 51.64], [-5.97, 12.04, 50.33], [3.01, 10.78, 50.33], [-0.2, 7.56, 48.82], [3.65, 8.84, 48.82], [-4.69, 14.62, 47.3], [1.73, 8.2, 47.3], [-0.2, 1.14, 46.02], [1.08, 10.12, 46.02], [-5.98, 12.05, 44.74], [3.01, 10.77, 44.74], [-0.2, 7.56, 43.22], [3.65, 8.84, 43.22], [-4.69, 14.62, 41.7], [1.73, 8.2, 41.7], [-0.2, 1.14, 40.42], [1.08, 10.12, 40.42], [-5.98, 12.05, 39.14], [3.01, 10.77, 39.14], [-0.2, 7.56, 37.62], [3.65, 8.84, 37.62], [-4.74, 14.67, 36.15], [1.71, 8.19, 36.07], [-0.3, 1.09, 34.78], [0.96, 10.09, 34.72], [-5.78, 11.74, 33.6], [2.89, 10.7, 33.35], [3.14, 8.27, 32.42], [-2.76, 2.41, 53.31], [-7.57, 9.38, 53.01], [-0.52, 3.17, 53.01], [2.37, 6.27, 51.64], [-1.48, 4.99, 51.64], [-8.54, 6.9, 50.33], [0.44, 5.64, 50.33], [-2.77, 2.42, 48.82], [1.08, 3.7, 48.82], [-7.26, 9.48, 47.3], [-0.84, 3.06, 47.3], [2.37, 6.27, 46.02], [-1.48, 4.99, 46.02], [-8.55, 6.91, 44.74], [0.44, 5.63, 44.74], [-2.77, 2.42, 43.22], [1.08, 3.7, 43.22], [-7.26, 9.48, 41.7], [-0.84, 3.06, 41.7], [2.37, 6.27, 40.42], [-1.48, 4.99, 40.42], [-8.55, 6.91, 39.14], [0.44, 5.63, 39.14], [-2.77, 2.42, 37.62], [1.08, 3.7, 37.62], [-7.25, 9.41, 36.14], [-0.86, 3.07, 36.04], [2.45, 6.2, 34.87], [-1.38, 5.02, 34.7], [-8.53, 6.59, 33.54], [0.64, 5.75, 33.37], [1.79, 3.65, 32.41], [-5.33, 10.12, 53.31], [0.13, 11.95, 53.01], [-3.09, 10.87, 53.01], [-5.33, 3.7, 51.64], [-4.05, 12.69, 51.64], [-0.83, 9.47, 50.33], [-2.13, 13.35, 50.33], [-5.34, 10.12, 48.82], [-1.48, 11.41, 48.82], [0.44, 12.05, 47.3], [-3.41, 10.77, 47.3], [-5.34, 3.7, 46.02], [-4.05, 12.69, 46.02], [-0.84, 9.48, 44.74], [-2.13, 13.33, 44.74], [-5.34, 10.12, 43.22], [-1.48, 11.41, 43.22], [0.44, 12.05, 41.7], [-3.41, 10.77, 41.7], [-5.34, 3.7, 40.42], [-4.05, 12.69, 40.42], [-0.84, 9.48, 39.14], [-2.13, 13.33, 39.14], [-5.34, 10.12, 37.62], [-1.48, 11.41, 37.62], [0.47, 12.04, 36.07], [-3.42, 10.8, 36.15], [-5.2, 3.74, 34.83], [-4.08, 12.76, 34.94], [-1.01, 9.45, 33.33], [-2.2, 13.67, 33.78], [-2.02, 11.66, 32.4], [-7.89, 4.98, 53.31], [-2.44, 6.81, 53.01], [-5.66, 5.74, 53.01], [-2.76, 8.84, 51.64], [-6.62, 7.56, 51.64], [-3.4, 4.34, 50.33], [-4.69, 8.21, 50.33], [-7.9, 4.99, 48.82], [-4.05, 6.27, 48.82], [-2.13, 6.91, 47.3], [-5.98, 5.63, 47.3], [-2.77, 8.84, 46.02], [-6.62, 7.56, 46.02], [-3.41, 4.35, 44.74], [-4.69, 8.2, 44.74], [-7.9, 4.99, 43.22], [-4.05, 6.27, 43.22], [-2.13, 6.91, 41.7], [-5.98, 5.63, 41.7], [-2.77, 8.84, 40.42], [-6.62, 7.56, 40.42], [-3.41, 4.35, 39.14], [-4.69, 8.2, 39.14], [-7.9, 4.99, 37.62], [-4.05, 6.27, 37.62], [-2.11, 6.93, 36.05], [-5.94, 5.6, 36.14], [-2.85, 8.92, 34.83], [-6.64, 7.46, 34.87], [-3.28, 4.45, 33.27], [-4.92, 8.46, 33.53], [-3.35, 6.94, 32.37]], "largest_force_eV_per_A": 0.046}, "notes_on_the_results": {"warnings": ["InGaP₂'s bare levels, and so the dipole, are those of its partly filled plane, and may be far from a real surface's. So may the line-up, where the crystals hardly bond.", "The joined cell has rearranged, moving an atom of Ba in Ba₄As₂O by 1.5 Å, and another search could end elsewhere.", "The crystals have begun to react or mix, and the values include that. These atoms have lost at least half of their shortest bonds to their own crystal, and are bonded to the other: 1 Ba of Ba₄As₂O (from O to P).", "Another arrangement ties with the reported one, so its values could have come first."], "why_null": "Values of other_endings, work_of_separation_J_per_m2 and interface_dipole_eV that aren't known to be sound are left out."}, "run_times": ["structure search with the learned potential PET-MAD and D3 (233 atoms): 473 s on 16 vCPUs (Intel Xeon).", "r²SCAN+rVV10 potentials and edges of a bulk crystal in our DFT code, 2 runs (4 to 7 atoms): 5 to 6 s each on 16 vCPUs (AMD EPYC).", "HSE06 band edges of a bulk crystal in our DFT code, 2 runs (4 to 7 atoms): 8 to 10 s each on 16 vCPUs (AMD EPYC).", "r²SCAN+rVV10 relaxation of a slab in our DFT code, 5 runs (105 to 233 atoms): 120 to 1,351 s each on 16 vCPUs (AMD EPYC, Intel Xeon).", "r²SCAN+rVV10 single point of a slab in our DFT code, 5 runs (105 to 233 atoms): 96 to 677 s each on 16 vCPUs (Intel Xeon).", "structure search with the learned potential PET-MAD and D3 (233 atoms): 701 s on 16 vCPUs (AMD EPYC).", "r²SCAN+rVV10 single point of a slab in our DFT code, 3 runs (233 atoms): 148 to 269 s each on 32 vCPUs (AMD EPYC).", "r²SCAN+rVV10 single point of a slab in our DFT code (105 atoms): 151 s on 8 vCPUs (AMD EPYC).", "r²SCAN+rVV10 single point of a slab in our DFT code, 3 runs (128 atoms): 41 to 84 s each on 16 vCPUs (AMD EPYC, Intel Xeon).", "potentials and band edges of a bulk crystal in our DFT code, in r²SCAN+rVV10, 2 runs (4 to 7 atoms): 4 to 7 s each on 16 vCPUs (AMD EPYC).", "r²SCAN+rVV10 relaxation of a slab in our DFT code, 2 runs (233 atoms): 715 to 1,410 s each on 32 vCPUs (AMD EPYC, Intel Xeon).", "r²SCAN+rVV10 relaxation of a slab in our DFT code, 2 runs (128 atoms): 92 to 119 s each on 16 vCPUs (AMD EPYC).", "energies of bare slabs, with their faces cut and relaxed, in the learned potential PET-MAD with D3, 2 runs (128 atoms): 31 to 45 s each on 4 vCPUs (AMD EPYC).", "HSE06 band edges of Ba₄As₂O, at listed points and over the zone, in our DFT code (7 atoms): 14 s on 16 vCPUs (Intel Xeon).", "HSE06 band edges of InGaP₂, at listed points and over the zone, in our DFT code (4 atoms): 10 s on 16 vCPUs (Intel Xeon)."]}